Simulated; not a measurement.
{"title": "Diffusion of Si through ZrB₂, as an interstitial", "series": ["Guests in ZrB₂, between the sites", "Si in conducting borides, oxides and phosphides, between the sites"], "method": "Plane-wave PAW DFT in our DFT code, in a neutral periodic cell of the ideal crystal, of fixed size, at 0 K, with no zero-point energy or spin–orbit coupling. The learned potentials PET-MAD-S 1.6 and PET-OMat-S 1.0 proposed starting structures, and give none of the values. r²SCAN relaxed them with quicker settings: a 2×2×2 k-mesh, a smearing of 0.2 eV, coarser grids, larger cores for a host's late metals, and plane waves that fade out around 390 eV. r²SCAN's energies are single points at those structures, on a 5×5×5 mesh (interpolated from a coarser one) with that cutoff at 390 eV and a search for lower electronic and magnetic states, and are extrapolated from a smearing of 0.1 eV to none. PBEsol, RPBE and optB86b-vdW gave single points on the coarse mesh, with spin only where r²SCAN has moments and with those structures stretched to each one's own lattice, and take r²SCAN's correction for the mesh. HSE06 did likewise at r²SCAN's lattice, for r²SCAN's lowest form and highest saddle alone, though a hybrid on so coarse a mesh is unreliable in a conductor.", "search": "As the barrier was high, each potential led a search of its own. In the one that is kept, the potential found 21 forms and tried 236 paths between them. Over both, r²SCAN made 102 relaxations, screened the saddles that could matter by single points, and made 98 climbing-image elastic bands, from bent starts. No saddle's vibrations were calculated. The search lets the guest push out a host atom that stays near, but adds no other defect to the ideal crystal. This is diffusion through the perfect lattice, while in a real film grain boundaries are often much faster.", "definitions": "The migration barrier is the highest saddle of the lowest path found on which the guest can travel without end, over the defect's lowest form. The highest saddle over the guest's own element is the solution energy plus the barrier. The guest comes from diamond-cubic Si. A relaxation volume is by how much the defect would swell the crystal at a fixed shape (which the bulk modulus also assumes), and directions are on the conventional cell's three axes.", "known_errors": "Interstitials' barriers in compounds haven't been checked against measurements. In tests, a final mesh 1.6 times as dense moved 9 barriers by 0.01 eV on average (0.4% of their size, and 0.03 eV at most), and 21 vacancies' formation energies by 0.03 eV on average (1.4% of their size, and 0.13 eV at most). Cells of twice the size moved 14 barriers by 0.09 eV on average (3.0% of their size, and 0.39 eV at most), and 12 vacancies' formation energies by 0.07 eV on average (2.3% of their size, and 0.29 eV at most). VASP in our DFT code's place moved 7 barriers by 0.01 eV on average (0.3% of their size, and 0.02 eV at most), and 4 vacancies' formation energies by 0.01 eV on average (0.3% of their size, and 0.02 eV at most). The search can miss a lower path or form. Of 53 routes that a test searched again, twice as hard and with other potentials, 4 ended with a saddle or a resting form over 0.1 eV lower, and 2 with one that much higher, by up to 23% of the barrier. ", "doubts": ["Some of these results are doubtful; see the notes after them."], "host": {"name": "ZrB₂", "structure": "AlB₂ type", "space_group": "P6/mmm (191)", "r²SCAN lattice constants, Å": [3.168, 3.168, 3.551], "r²SCAN bulk modulus, GPa": 243, "supercell": "192 sites, at least 12.67 Å from their images", "formation energy, eV per atom": {"r²SCAN": -1.07, "PBEsol": -1.08, "RPBE": -1.0, "optB86b-vdW": -1.05}, "r²SCAN mean Bader charges, e": {"Zr": 1.65, "B": -0.83}, "r²SCAN chemical potentials, in eV from the pure elements'": {"Zr-rich": {"Zr": 0.0, "B": -1.6}, "B-rich": {"Zr": -3.2, "B": 0.0}}}, "values": {"migration barrier, eV": {"r²SCAN": 4.4, "PBEsol": 4.29, "RPBE": 4.19, "optB86b-vdW": 4.26, "HSE06": 4.41}, "solution energy, eV": {"r²SCAN": 7.37, "PBEsol": 7.29, "RPBE": 7.12, "optB86b-vdW": 7.23}, "highest saddle over the guest's own element, eV": {"r²SCAN": 11.77, "PBEsol": 11.58, "RPBE": 11.31, "optB86b-vdW": 11.5}, "directions": "That barrier is for travel within the (0 0 1) plane or any equivalent.", "agreement": "r²SCAN, PBEsol, RPBE and optB86b-vdW put the migration barrier from 4.19 to 4.40 eV, a spread of 5% of r²SCAN's value."}, "rates": {"about": "Each is log₁₀ of a rate in s⁻¹, as ν exp(−E/kT) with that functional's energy. ν is 11 THz, the frequency in a sine-shaped well of the limiting hop's r²SCAN height, length and mass. That leaves out the entropy and the number of equivalent hops, which can add two or more decades, and an error of 0.1 eV is 0.75 decades at 400 °C.", "one interstitial's passages over the highest saddle": {"100 °C": {"r²SCAN": -46.4, "PBEsol": -45.0, "RPBE": -43.6, "optB86b-vdW": -44.6}, "400 °C": {"r²SCAN": -19.9, "PBEsol": -19.1, "RPBE": -18.4, "optB86b-vdW": -18.9}, "800 °C": {"r²SCAN": -7.6, "PBEsol": -7.1, "RPBE": -6.7, "optB86b-vdW": -7.0}}}, "the lowest form, in r²SCAN": {"form": "The guest is on a site of B, 0.07 Å from its centre. Empty or shared site: B (1.8 Å from the guest). An atom of B (2.0 Å from the guest) lies off the sites, 1.45 Å from an atom of B. An atom of B (2.0 Å from the guest) lies off the sites, 1.45 Å from an atom of B.", "guest's nearest atoms' distances, Å": {"B": [2.02, 2.02, 2.03, 2.03], "Zr": [2.62, 2.62]}, "guest's moment, μB": 0.0, "relaxation volume, Å³": 21.4, "atoms around the guest (x y z from it, Å)": "B 1.78 0.95 0.00; B 0.06 -2.02 0.00; B -1.28 1.58 0.00; B -2.00 0.32 0.00; Zr 1.66 -0.96 1.80; Zr 1.66 -0.96 -1.80; Zr 0.12 1.88 -1.84; Zr -1.57 -1.05 1.84; Zr 0.12 1.89 1.84; Zr -1.57 -1.05 -1.84; B 1.68 2.76 0.00; B -1.55 -2.84 0.00; B 3.26 -0.02 0.00; B 1.65 -2.81 0.00; B -1.45 3.09 0.00; B -3.40 -0.29 0.00"}, "the highest saddle, in r²SCAN": {"on a hop in which": "an atom of B moves 1.97 Å, an atom of B moves 1.97 Å and the guest moves 1.9 Å", "guest's nearest atoms' distances, Å": {"B": [1.76, 1.76, 2.25, 2.25], "Zr": [2.23]}, "guest's Bader charge, e": 1.31, "guest's Bader volume, Å³": 8.0, "guest's moment, μB": 0.0, "relaxation volume, Å³": 23.5, "atoms around the guest (x y z from it, Å)": "B 0.59 -1.46 0.78; B 0.60 1.46 0.77; Zr -1.39 0.00 -1.75; B -1.10 1.91 0.46; B -1.11 -1.91 0.46; Zr 2.09 0.00 -1.37; Zr -1.09 0.00 2.32; B -2.67 -0.91 0.42; B -2.67 0.91 0.42; B 2.14 -1.97 0.50; B 2.15 1.97 0.49; Zr 2.03 0.00 2.22; Zr 0.45 -2.75 -1.34; Zr 0.46 2.75 -1.34; B 0.44 0.93 -3.16; B 0.44 -0.93 -3.16"}, "path": {"about": "Energies here are r²SCAN's with the quicker settings, over form A, which is the lowest with the final ones. These hops can be repeated without end, and each round advances the guest by 1.58 Å along [1 1 0] on average.", "forms": {"A": {"energy, eV": 0.0, "form": "The guest is on a site of B, 0.07 Å from its centre. Empty or shared site: B (1.8 Å from the guest). An atom of B (2.0 Å from the guest) lies off the sites, 1.45 Å from an atom of B. An atom of B (2.0 Å from the guest) lies off the sites, 1.45 Å from an atom of B."}}, "hops": [{"from": "A", "to": "A", "in which": "an atom of B moves 1.97 Å, an atom of B moves 1.97 Å and the guest moves 1.9 Å", "top, eV": 4.37}]}, "notes_on_the_results": {"doubts": ["The search stopped with hops still untried that might give a lower path."]}, "run_times": ["r²SCAN relaxation of the perfect supercell, in our DFT code (192 atoms): 78 s on 16 vCPUs (AMD EPYC).", "r²SCAN single points at the full cutoff, on the fine mesh with a search for lower electronic states, and on the coarse mesh, in our DFT code (192 atoms): 706 s on 16 vCPUs (Intel Xeon).", "single points in PBEsol, RPBE, optB86b-vdW, in our DFT code (192 atoms): 275 s on 8 vCPUs (AMD EPYC).", "relaxations of a reference crystal or molecule in each functional, in our DFT code, 8 runs (2 to 36 atoms): 5 to 49 s each on 8 vCPUs (AMD EPYC).", "a search for forms and paths with the learned potential PET-OMat-S 1.0, which only proposes structures, 2 runs (193 atoms): 8,966 to 9,606 s each on 8 vCPUs (AMD EPYC).", "a stretch of the search for the lowest path, which is many r²SCAN relaxations and elastic bands, in our DFT code, 12 runs (193 atoms): 6 to 12,076 s each on 16 vCPUs (AMD EPYC, Intel Xeon).", "a search for forms and paths with the learned potential PET-MAD-S 1.6, which only proposes structures (193 atoms): 18,763 s on 8 vCPUs (Intel Xeon).", "a stretch of the search for the lowest path, which is many r²SCAN relaxations and elastic bands, in our DFT code, 2 runs (193 atoms): 1,807 to 2,717 s each on one H100.", "r²SCAN single points at the full cutoff, on the fine mesh with a search for lower electronic states, and on the coarse mesh, in our DFT code, 3 runs (193 atoms): 32 to 37 s each on one H100.", "single points in PBEsol, RPBE, optB86b-vdW, in our DFT code (193 atoms): 22 s on one H100.", "single points in HSE06, in our DFT code (193 atoms): 50 s on one H100."]}